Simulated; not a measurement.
{"material": "Pnma CaSnO₃(001) on Ia-3 Pr₂O₃(110)", "family": "junctions of semiconductors and insulators", "design": {"substrate": "Pr2O3 Ia-3", "film": "CaSnO3", "fit": 1}, "method": "One abrupt interface between two stoichiometric slabs in vacuum, at 0 K, with the film strained to the substrate. Indices are on the axes of each space group's standard setting. Each crystal was relaxed beforehand in r²SCAN+rVV10 in VASP. The learned potential PET-MAD ranked its faces and endings, and with D3 chose the arrangement, and but for magnetic metals and some other magnets set the film's thinning and inner displacements and each slab's far face, which DFT holds as they are. r²SCAN+rVV10 in our DFT code (PAW, 480 eV, dipole correction) relaxed up to 6 Å on each side of the interface, and the same atoms of each slab alone, for up to three pairs of endings. The values are those of the pair with the highest work of separation less the cost of its two cuts, which is the potential's less what the bare slabs gain in DFT. Band edges are those of the unstrained bulk crystals in HSE06, plus any spin–orbit shift from r²SCAN in VASP, lined up by the atoms' potentials in each slab's middle, and followed to the interface along any field there.", "check_against_measurements": {"summary": "The valence offsets were compared with published measurements on 103 pairs, whatever face was measured, and the conduction offsets on 40, many of them derived from measured gaps. They were 0.91 and 0.93 eV off (root mean square). Half of the valence offsets were within 0.38 eV, but 19 missed by over 1 eV, and the worst by 3.9 eV. Sorted afterwards, those with a face that is said to be made neutral by a partly filled plane, or with a warning of a field, did no better than predicting no change, and those with a gap of over 6 eV were about 1.2 eV off. The work and the dipole are unchecked. About a fifth of the library was added after this comparison: most of its magnets, ordered alloys and semimetals, every crystal of over 24 atoms, and those with Pr, Nd or a noble gas.", "properties": {"valence offset": {"bar": "missed, with a mean error in a change of 0.92 eV, against a bar of 0.35 and 1.76 for predicting no change", "least_change_taken_as_resolved": "0.95 eV"}, "conduction offset": {"bar": "missed, with a mean error in a change of 0.70 eV, against a bar of 0.35 and 1.42 for predicting no change", "least_change_taken_as_resolved": "0.95 eV"}}}, "warnings": ["The 4f electrons of Pr are held in the core, as for a trivalent atom, by pslibrary's PAW files with an added f projector that was set by agreement with VASP.", "Only those faces of Pr₂O₃ that have small cells were tried, so it may have one of lower energy.", "In real Pr₂O₃, 4f levels can lie inside this gap, which may then be narrower by over 1 eV, with a higher valence edge, and neither code has them.", "Nothing tests how far the two crystals would react in time, or whether this interface could be grown. Other faces, endings or oxygen contents can give very different values."], "caution": "Some of these results are doubtful; see the notes after them.", "substrate": {"formula": "Pr2O3", "space_group": "Ia-3", "lattice_lengths_A": [11.216, 11.216, 11.216], "face": "(110)", "cells_in_the_ending": 1, "outer_planes_before_relaxing": "Pr₃O₃, PrO₃ at 0.4 Å, PrO₃ at 2.0 Å, Pr₃O₂ at 2.3 Å", "on_the_relaxed_bare_face": "each element's outermost atom lies at a depth of 0.0 Å for O and 0.0 Å for Pr", "hse06_gap_eV": 5.04, "r2scan_rvv10_gap_without_spin_orbit_coupling_eV": 4.01, "spin_orbit_coupling_included": true, "bare_ionisation_energy_eV": 5.37, "bare_electron_affinity_eV": 0.33}, "film": {"formula": "CaSnO3", "space_group": "Pnma", "lattice_lengths_A": [5.683, 7.885, 5.51], "face": "(001)", "cells_in_the_ending": 1, "outer_planes_before_relaxing": "O₂, O at 0.5 Å, Ca₂Sn₂ at 1.1 Å, O at 1.7 Å", "on_the_relaxed_bare_face": "each element's outermost atom lies at a depth of 0.0 Å for O, 0.5 Å for Ca and 1.0 Å for Sn", "note": "The lattice lengths are the unstrained crystal's, and the bare levels the strained film's.", "hse06_gap_eV": 4.21, "r2scan_rvv10_gap_without_spin_orbit_coupling_eV": 3.25, "spin_orbit_coupling_included": true, "bare_ionisation_energy_eV": 7.61, "bare_electron_affinity_eV": 3.4}, "fit": "2 cells of CaSnO₃(001) on 1 of Pr₂O₃(110), with [1-10] along [1-1-1], in 89.0 Å² and 240 atoms; the film is strained by +0.6% and −1.3% in the plane and +0.5% along its normal", "values": {"valence_offset_eV": -0.44, "conduction_offset_eV": -1.28, "work_of_separation_J_per_m2": 1.95, "shortest_distance_across_A": 2.06, "interface_dipole_eV": 1.8, "alignment": "staggered (type II), with the lower conduction edge in CaSnO₃ and the higher valence edge in Pr₂O₃"}, "standard_errors": {}, "definitions": {"valence_offset_eV": "The film's valence edge less the substrate's.", "conduction_offset_eV": "The film's conduction edge less the substrate's.", "work_of_separation_J_per_m2": "The energy to part the interface into two relaxed slabs, with the film still strained.", "shortest_distance_across_A": "The shortest distance between an atom of the substrate and one of the film.", "interface_dipole_eV": "How far joining raises the film's levels against the substrate's, from where a common vacuum level puts them."}, "search": ["the learned potential PET-MAD, with D3's dispersion, relaxed 32 placings of 2 pairs of endings, and has a work of separation of 1.86 J/m² for this one", "Pr₂O₃ ends, before relaxing and in one cell of its face, in Pr₃O₃, PrO₃ at 0.4 Å, PrO₃ at 2.0 Å, Pr₃O₂ at 2.3 Å", "CaSnO₃ ends, before relaxing and in one cell of its face, in O₂, O at 0.5 Å, Ca₂Sn₂ at 1.1 Å, O at 1.7 Å", "the potential has no spin, and was given La in place of Pr"], "other_endings": ["in the same DFT with Pr₂O₃ ending in PrO₃, Pr₃O₂ at 0.4 Å, O at 0.6 Å, Pr₃O₃ at 2.2 Å, which ranks 0.55 J/m² behind: valence offset −0.93 eV, conduction offset −1.77 eV, dipole +1.11 eV and work of separation 1.40 J/m², with a bare ionisation energy of 5.57 eV for Pr₂O₃ and Sn–O nearest across (its joined cell's furthest atom, of O, moved 0.94 Å)"], "bonding": "shortest distance across 2.06 Å (Sn–O, the film's atom first); contacts within 1.17 times their covalent radii and 0.7 Å of both atoms' shortest: Sn–O 4.5 per nm² at 2.06–2.23 Å, O–Pr 11.2 per nm² at 2.33–3.04 Å, Ca–O 3.4 per nm² at 2.45–2.69 Å", "structure": {"cell_A": [[9.713, 0.0, 0.0], [-3.238, 9.158, 0.0], [0.0, 0.0, 51.2]], "symbols": "O Pr O O Pr Pr O O Pr O Pr O O O Pr Pr O O O Pr O Pr O O Pr Pr O O Pr O Pr O O O Pr Pr O O O Pr O Pr O O Pr Pr O O Pr O Pr O O O Pr Pr O O O Pr O Pr O O Pr Pr O O Pr O Pr O O O Pr Pr O O O Pr O Pr O O Pr Pr O O Pr O Pr O O O Pr Pr O O O Pr O O O Ca Sn Sn Ca O O O O O O Ca Sn Sn Ca O O O O O O Ca Sn Sn Ca O O O O O O Ca Sn Sn Ca O O O O O O Ca Sn Sn Ca O O O O O O Ca Sn Sn Ca O O O O O O Ca Sn Sn Ca O O O O O O Ca Sn Sn Ca O O O O O O Ca Sn Sn Ca O O O O O O Ca Sn Sn Ca O O O O O O Ca Sn Sn Ca O O O O O O Ca Sn Sn Ca O O O O O O Ca Sn Sn Ca O O O O O O Ca Sn Sn Ca O O O", "substrate_atoms": 100, "positions_from_the_learned_potential_A": [[0.87, 4.52, 6.6], [4.69, 0.28, 6.65], [4.08, 2.52, 6.67], [7.06, 6.36, 6.79], [1.65, 2.37, 6.88], [4.91, 6.93, 6.86], [2.63, 7.42, 6.87], [-0.67, 2.06, 7.13], [-1.38, 4.42, 7.05], [2.56, 0.04, 7.21], [1.79, 5.71, 8.4], [5.58, 8.24, 8.58], [5.57, 0.91, 8.66], [4.28, 5.61, 8.6], [4.7, 3.24, 8.79], [-1.76, 7.76, 8.7], [7.06, 3.58, 8.9], [2.22, 3.32, 8.92], [-0.55, 5.71, 8.88], [7.96, 1.3, 9.02], [-0.78, 9.09, 10.5], [4.68, 6.99, 10.59], [2.2, 6.82, 10.56], [-0.52, 2.43, 10.73], [-1.59, 4.59, 10.8], [4.86, 0.02, 10.81], [7.03, 6.74, 10.85], [4.28, 2.36, 11.01], [1.81, 2.18, 11.01], [7.28, 0.05, 11.1], [-1.42, 7.88, 12.58], [7.01, 3.42, 12.65], [4.28, 5.89, 12.66], [-0.53, 5.57, 12.75], [1.81, 6.0, 12.81], [8.29, 1.42, 12.81], [2.19, 3.65, 12.88], [0.89, 8.29, 12.96], [0.89, 0.88, 12.98], [4.66, 3.57, 13.05], [4.12, 9.15, 14.48], [7.9, 4.72, 14.56], [-2.46, 7.11, 14.58], [4.01, 1.98, 14.7], [4.86, 6.87, 14.8], [1.62, 2.29, 14.8], [-0.78, 2.6, 14.89], [2.46, 6.63, 15.01], [1.81, 9.02, 15.03], [5.59, 4.59, 15.11], [8.29, 1.01, 16.54], [2.35, 3.7, 16.61], [-0.89, 5.45, 16.63], [1.05, 0.93, 16.71], [-1.81, 7.74, 16.78], [4.66, 3.16, 16.78], [0.53, 8.17, 16.85], [5.43, 7.85, 16.93], [5.94, 1.16, 16.94], [1.42, 5.86, 17.02], [5.7, 4.51, 18.45], [1.42, 2.43, 18.52], [8.67, 2.24, 18.54], [2.71, 7.0, 18.66], [4.86, 0.0, 18.76], [-1.62, 4.58, 18.76], [3.77, 2.15, 18.86], [-2.19, 6.92, 18.98], [5.05, 6.73, 19.0], [0.78, 4.65, 19.08], [5.11, 3.28, 20.55], [0.65, 7.97, 20.66], [1.02, 1.38, 20.68], [5.98, 0.96, 20.47], [8.26, 1.44, 20.89], [1.82, 5.9, 20.82], [5.5, 8.18, 21.0], [7.46, 3.78, 20.93], [4.17, 5.47, 20.95], [-1.74, 8.22, 20.94], [0.84, 4.66, 22.62], [4.86, 0.11, 22.45], [3.84, 2.53, 22.3], [-2.22, 6.67, 22.64], [1.63, 2.34, 22.95], [5.02, 6.65, 22.86], [2.65, 7.18, 22.96], [-0.62, 2.09, 23.07], [8.06, 4.31, 23.22], [2.54, 0.09, 23.04], [1.64, 5.73, 24.6], [5.64, 7.76, 25.14], [5.64, 0.77, 25.52], [5.87, 4.82, 24.05], [4.86, 2.84, 24.41], [-1.59, 7.81, 24.55], [6.48, 1.75, 23.02], [2.39, 3.42, 25.16], [-0.79, 5.47, 25.19], [7.92, 0.86, 24.63], [-1.44, 4.9, 44.6], [5.17, 7.09, 44.59], [1.48, 5.46, 44.36], [6.11, 5.14, 43.82], [6.01, 8.57, 43.64], [-0.33, 6.19, 43.64], [-0.38, 2.82, 44.11], [4.74, 3.2, 43.54], [7.42, 2.93, 42.66], [0.35, 1.06, 42.66], [-0.62, 5.34, 41.84], [2.07, 3.44, 41.84], [6.3, 5.41, 41.54], [7.96, 0.88, 40.93], [4.54, 6.35, 40.96], [7.78, 4.06, 40.96], [-2.09, 7.29, 40.87], [-0.44, 2.75, 40.39], [6.46, 2.97, 39.83], [3.94, 4.75, 39.83], [-1.64, 5.22, 39.26], [5.53, 7.02, 39.26], [1.18, 5.03, 38.73], [5.99, 4.97, 38.24], [6.15, 8.64, 38.17], [-0.32, 6.35, 38.17], [-0.16, 3.14, 38.1], [4.65, 3.08, 37.6], [7.47, 2.9, 37.07], [0.3, 1.1, 37.07], [-0.62, 5.19, 36.49], [1.92, 3.39, 36.49], [6.27, 5.37, 35.96], [7.93, 0.85, 35.47], [4.53, 6.35, 35.4], [7.77, 4.06, 35.4], [-2.1, 7.26, 35.33], [-0.44, 2.74, 34.83], [6.45, 2.93, 34.3], [3.91, 4.73, 34.3], [-1.64, 5.22, 33.72], [5.53, 7.02, 33.72], [1.18, 5.03, 33.19], [5.99, 4.97, 32.7], [6.15, 8.64, 32.63], [-0.32, 6.35, 32.63], [-0.16, 3.14, 32.56], [4.65, 3.08, 32.06], [7.47, 2.9, 31.54], [0.3, 1.1, 31.53], [-0.65, 5.21, 30.9], [1.89, 3.38, 30.96], [6.24, 5.34, 30.39], [7.92, 0.86, 29.96], [4.52, 6.32, 29.84], [7.75, 4.04, 29.83], [-2.14, 7.24, 29.82], [-0.43, 2.73, 29.25], [6.53, 2.66, 28.99], [3.65, 4.72, 28.93], [-1.74, 5.05, 28.06], [5.46, 6.99, 28.14], [1.11, 4.9, 27.47], [6.0, 5.47, 26.48], [6.14, 8.61, 27.14], [-0.37, 6.23, 27.16], [-0.08, 2.93, 26.98], [4.88, 3.38, 26.76], [7.55, 2.78, 25.9], [0.52, 0.88, 25.93], [5.03, 0.32, 44.6], [1.93, 2.51, 44.59], [7.96, 0.88, 44.36], [2.87, 0.56, 43.82], [2.77, 3.99, 43.64], [6.14, 1.61, 43.64], [2.85, 7.4, 44.11], [-1.74, 7.78, 43.54], [0.95, 7.5, 42.66], [3.58, 5.64, 42.66], [5.86, 0.76, 41.84], [5.3, 8.02, 41.84], [3.06, 0.83, 41.54], [1.48, 5.46, 40.93], [1.3, 1.78, 40.96], [1.3, 8.64, 40.96], [4.39, 2.71, 40.87], [2.8, 7.33, 40.39], [-0.01, 7.55, 39.83], [0.7, 0.17, 39.83], [4.83, 0.64, 39.26], [2.29, 2.44, 39.26], [7.65, 0.45, 38.73], [2.76, 0.39, 38.24], [2.92, 4.06, 38.17], [6.15, 1.77, 38.17], [3.07, 7.72, 38.1], [-1.82, 7.66, 37.6], [1.0, 7.47, 37.07], [3.54, 5.68, 37.07], [5.85, 0.61, 36.49], [5.16, 7.96, 36.49], [3.03, 0.79, 35.96], [1.46, 5.43, 35.47], [1.3, 1.77, 35.4], [1.3, 8.64, 35.4], [4.38, 2.68, 35.33], [2.8, 7.32, 34.83], [-0.02, 7.51, 34.3], [0.67, 0.15, 34.3], [4.83, 0.64, 33.72], [2.29, 2.44, 33.72], [7.65, 0.45, 33.19], [2.76, 0.39, 32.7], [2.92, 4.06, 32.63], [6.15, 1.77, 32.63], [3.07, 7.72, 32.56], [-1.82, 7.66, 32.06], [1.0, 7.47, 31.54], [3.54, 5.68, 31.53], [5.86, 0.56, 30.99], [5.2, 7.95, 30.91], [3.03, 0.8, 30.38], [1.47, 5.42, 29.92], [1.29, 1.79, 29.87], [1.3, 8.63, 29.9], [4.37, 2.72, 29.83], [2.78, 7.34, 29.28], [0.0, 7.43, 28.81], [0.66, 0.15, 28.79], [4.84, 0.63, 28.2], [2.28, 2.43, 28.09], [7.63, 0.39, 27.52], [2.74, 0.31, 27.35], [2.99, 4.12, 27.11], [6.2, 1.86, 27.2], [2.79, 7.85, 27.05], [-1.91, 7.51, 26.85], [0.68, 7.57, 25.98], [3.5, 5.83, 26.1]], "relaxed_positions_A": [[0.87, 4.52, 6.6], [4.69, 0.28, 6.65], [4.08, 2.52, 6.67], [7.06, 6.36, 6.79], [1.65, 2.37, 6.88], [4.91, 6.93, 6.86], [2.63, 7.42, 6.87], [-0.67, 2.06, 7.13], [-1.38, 4.42, 7.05], [2.56, 0.04, 7.21], [1.79, 5.71, 8.4], [5.58, 8.24, 8.58], [5.57, 0.91, 8.66], [4.28, 5.61, 8.6], [4.7, 3.24, 8.79], [-1.76, 7.76, 8.7], [7.06, 3.58, 8.9], [2.22, 3.32, 8.92], [-0.55, 5.71, 8.88], [7.96, 1.3, 9.02], [-0.78, 9.09, 10.5], [4.68, 6.99, 10.59], [2.2, 6.82, 10.56], [-0.52, 2.43, 10.73], [-1.59, 4.59, 10.8], [4.86, 0.02, 10.81], [7.03, 6.74, 10.85], [4.28, 2.36, 11.01], [1.81, 2.18, 11.01], [7.28, 0.05, 11.1], [-1.42, 7.88, 12.58], [7.01, 3.42, 12.65], [4.28, 5.89, 12.66], [-0.53, 5.57, 12.75], [1.81, 6.0, 12.81], [8.29, 1.42, 12.81], [2.19, 3.65, 12.88], [0.89, 8.29, 12.96], [0.89, 0.88, 12.98], [4.66, 3.57, 13.05], [4.12, 9.15, 14.48], [7.9, 4.72, 14.56], [-2.46, 7.11, 14.58], [4.01, 1.98, 14.7], [4.86, 6.87, 14.8], [1.62, 2.29, 14.8], [-0.78, 2.6, 14.89], [2.46, 6.63, 15.01], [1.81, 9.02, 15.03], [5.59, 4.59, 15.11], [8.29, 1.01, 16.54], [2.35, 3.7, 16.61], [-0.89, 5.45, 16.63], [1.05, 0.93, 16.71], [-1.81, 7.74, 16.78], [4.66, 3.16, 16.78], [0.53, 8.17, 16.85], [5.43, 7.85, 16.93], [5.94, 1.16, 16.94], [1.42, 5.86, 17.02], [5.7, 4.51, 18.45], [1.42, 2.43, 18.52], [8.67, 2.24, 18.54], [2.71, 7.0, 18.66], [4.86, 0.0, 18.76], [-1.62, 4.58, 18.76], [3.77, 2.15, 18.86], [-2.19, 6.92, 18.98], [5.05, 6.73, 19.0], [0.78, 4.65, 19.08], [5.11, 3.26, 20.5], [0.63, 7.97, 20.64], [1.04, 1.37, 20.67], [6.0, 0.96, 20.48], [8.27, 1.45, 20.85], [1.82, 5.93, 20.77], [5.48, 8.18, 20.98], [7.44, 3.77, 20.91], [4.15, 5.44, 20.94], [-1.75, 8.22, 20.92], [0.84, 4.65, 22.57], [4.84, 0.12, 22.4], [3.85, 2.52, 22.3], [-2.23, 6.65, 22.59], [1.63, 2.33, 22.89], [5.01, 6.64, 22.78], [2.65, 7.21, 22.97], [-0.63, 2.07, 23.03], [8.06, 4.28, 23.15], [2.53, 0.1, 23.05], [1.62, 5.73, 24.53], [5.63, 7.79, 25.07], [5.61, 0.8, 25.49], [5.88, 4.84, 24.03], [4.87, 2.87, 24.36], [-1.63, 7.78, 24.49], [6.48, 1.79, 23.01], [2.4, 3.42, 25.09], [-0.78, 5.48, 25.13], [7.91, 0.88, 24.6], [-1.45, 4.89, 44.53], [5.16, 7.08, 44.53], [1.48, 5.45, 44.3], [6.1, 5.13, 43.75], [6.0, 8.57, 43.57], [-0.34, 6.19, 43.57], [-0.39, 2.82, 44.05], [4.73, 3.2, 43.48], [7.41, 2.92, 42.59], [0.34, 1.05, 42.59], [-0.62, 5.34, 41.77], [2.06, 3.44, 41.77], [6.29, 5.41, 41.47], [7.95, 0.88, 40.87], [4.53, 6.35, 40.89], [7.77, 4.06, 40.89], [-2.09, 7.28, 40.81], [-0.45, 2.74, 40.32], [6.45, 2.96, 39.76], [3.93, 4.74, 39.76], [-1.65, 5.21, 39.19], [5.52, 7.01, 39.19], [1.17, 5.03, 38.66], [5.99, 4.97, 38.17], [6.15, 8.63, 38.1], [-0.33, 6.34, 38.1], [-0.17, 3.14, 38.03], [4.64, 3.07, 37.53], [7.46, 2.89, 37.01], [0.29, 1.09, 37.0], [-0.63, 5.18, 36.42], [1.91, 3.38, 36.42], [6.26, 5.36, 35.89], [7.92, 0.85, 35.4], [4.53, 6.34, 35.33], [7.76, 4.05, 35.33], [-2.11, 7.25, 35.26], [-0.45, 2.74, 34.77], [6.45, 2.93, 34.23], [3.9, 4.72, 34.24], [-1.65, 5.21, 33.66], [5.52, 7.01, 33.66], [1.17, 5.03, 33.13], [5.99, 4.97, 32.63], [6.15, 8.63, 32.56], [-0.33, 6.34, 32.56], [-0.17, 3.14, 32.49], [4.64, 3.07, 32.0], [7.46, 2.89, 31.47], [0.29, 1.09, 31.47], [-0.65, 5.19, 30.86], [1.88, 3.38, 30.91], [6.24, 5.34, 30.34], [7.92, 0.85, 29.89], [4.51, 6.32, 29.76], [7.75, 4.04, 29.77], [-2.15, 7.23, 29.73], [-0.43, 2.73, 29.19], [6.52, 2.65, 28.94], [3.63, 4.72, 28.88], [-1.74, 5.08, 28.02], [5.48, 6.99, 28.09], [1.1, 4.91, 27.41], [6.0, 5.48, 26.38], [6.13, 8.62, 27.08], [-0.38, 6.24, 27.09], [-0.07, 2.94, 26.91], [4.88, 3.4, 26.73], [7.55, 2.8, 25.88], [0.52, 0.88, 25.88], [5.02, 0.31, 44.53], [1.92, 2.51, 44.53], [7.95, 0.88, 44.3], [2.87, 0.56, 43.75], [2.77, 3.99, 43.57], [6.14, 1.61, 43.57], [2.85, 7.4, 44.05], [-1.74, 7.77, 43.48], [0.94, 7.5, 42.59], [3.58, 5.63, 42.59], [5.85, 0.76, 41.77], [5.3, 8.02, 41.77], [3.06, 0.83, 41.47], [1.47, 5.46, 40.87], [1.29, 1.77, 40.89], [1.3, 8.64, 40.89], [4.38, 2.7, 40.81], [2.79, 7.32, 40.32], [-0.02, 7.54, 39.76], [0.7, 0.16, 39.76], [4.83, 0.64, 39.19], [2.28, 2.43, 39.19], [7.65, 0.45, 38.66], [2.75, 0.39, 38.17], [2.91, 4.05, 38.1], [6.14, 1.76, 38.1], [3.07, 7.72, 38.03], [-1.83, 7.65, 37.53], [0.99, 7.47, 37.01], [3.53, 5.67, 37.0], [5.84, 0.6, 36.42], [5.15, 7.96, 36.42], [3.03, 0.78, 35.89], [1.45, 5.42, 35.4], [1.29, 1.76, 35.33], [1.29, 8.63, 35.33], [4.37, 2.68, 35.26], [2.79, 7.32, 34.77], [-0.03, 7.51, 34.23], [0.67, 0.14, 34.24], [4.83, 0.64, 33.66], [2.28, 2.43, 33.66], [7.65, 0.45, 33.13], [2.75, 0.39, 32.63], [2.91, 4.05, 32.56], [6.14, 1.76, 32.56], [3.07, 7.72, 32.49], [-1.83, 7.65, 32.0], [0.99, 7.47, 31.47], [3.53, 5.67, 31.47], [5.86, 0.54, 30.94], [5.17, 7.94, 30.87], [3.02, 0.8, 30.34], [1.47, 5.42, 29.84], [1.29, 1.79, 29.8], [1.29, 8.63, 29.83], [4.35, 2.71, 29.74], [2.78, 7.35, 29.21], [0.01, 7.43, 28.75], [0.65, 0.16, 28.74], [4.82, 0.64, 28.16], [2.28, 2.44, 28.03], [7.63, 0.39, 27.45], [2.74, 0.32, 27.24], [2.99, 4.13, 27.04], [6.19, 1.88, 27.15], [2.76, 7.87, 26.96], [-1.92, 7.51, 26.81], [0.66, 7.58, 25.9], [3.48, 5.84, 26.04]], "largest_force_eV_per_A": 0.053}, "notes_on_the_results": {"warnings": ["The joined cell has rearranged, moving an atom of O in Pr₂O₃ by 2.6 Å, and another search could end elsewhere."]}, "run_times": ["structure search with the learned potential PET-MAD and D3 (240 atoms): 777 s on 16 vCPUs (AMD EPYC).", "r²SCAN+rVV10 potentials and edges of a bulk crystal in our DFT code, 2 runs (20 to 40 atoms): 6 to 12 s each on 16 vCPUs (AMD EPYC).", "HSE06 band edges of a bulk crystal in our DFT code (40 atoms): 119 s on 60 vCPUs (AMD EPYC).", "HSE06 band edges of a bulk crystal in our DFT code (20 atoms): 8 s on 60 vCPUs (AMD EPYC).", "r²SCAN+rVV10 relaxation of a slab in our DFT code, 5 runs (100 to 240 atoms): 150 to 1,383 s each on 16 vCPUs (Intel Xeon).", "r²SCAN+rVV10 single point of a slab in our DFT code, 5 runs (100 to 240 atoms): 42 to 283 s each on 16 vCPUs (Intel Xeon)."]}